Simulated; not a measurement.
{"formula": "La2MnNi9", "space_group": "Cmmm", "property": "magnetic ground state among collinear orders", "method": {"name": "r²SCAN", "program": "dft", "known_error": "On metals of V to Ni other than oxides and halides in our tests, it told rightly whether a magnet has a net moment or is an antiferromagnet in 82 of 96, made strong magnets' net moments 14% too large on average, and gave moments to 13 of 22 that have no magnetic order. Its competing phases and elements may have used any of our builds. Put on one zero, their energies agreed within 0.13 meV per atom in nine of ten, but about one magnetic run in fifty ended in another state."}, "notes": ["The moments are spins alone, and a site's is that within a sphere whose radius is about 0.4 of its atom's shortest bond.", "A label such as Ni1 counts that element's sites, in the structure's order.", "Moments that are too large can reverse the polarisation's sign, as they do in iron.", "In our tests r²SCAN made most magnetic metals' net moments too large, a few by over half. A weak moment can be several times too large, and even a large one may not be real."], "caution": "Some of these results are doubtful; see the notes after them.", "structure": {"cell": {"a": 4.996, "b": 8.63, "c": 7.989}, "sites": [["La", "4k", 0, 0, 0.2614], ["Mn", "2b", 0.5, 0, 0], ["Ni", "2c", 0.5, 0, 0.5], ["Ni", "4e", 0.25, 0.25, 0], ["Ni", "4f", 0.25, 0.25, 0.5], ["Ni", "8n", 0, 0.3288, 0.2515]], "relaxed_in": "r²SCAN", "starting_structure": "a guess, made by putting other elements into another crystal's structure, and relaxing or resizing it with learned potentials"}, "values": {"magnetic_order": "ferromagnetic", "kind_of_order_is_decided_in_this_method": true, "net_moment_μB_per_formula_unit": 6.52, "magnetisation_T": 0.44, "site_moments_μB": {"La": -0.09, "Mn": 3.59, "Ni1": 0.48, "Ni2": 0.54, "Ni3": 0.37, "Ni4": 0.36}, "spin_polarisation_at_fermi_level_percent": -51, "list_of_orders": [{"order": "parallel spins", "energy_meV_per_magnetic_atom": 0}, {"order": "spins opposed in none of the Mn–Mn pairs at 4.99 Å and half at 7.99 Å", "energy_meV_per_magnetic_atom": 12.9}, {"order": "spins opposed in none of the Mn–Mn pairs at 4.99 Å and all at 7.99 Å", "energy_meV_per_magnetic_atom": 25}, {"order": "spins opposed in 2/3 of the Mn–Mn pairs at 4.99 Å and all at 7.99 Å", "energy_meV_per_magnetic_atom": 52}]}, "ground_state": {"method": "r²SCAN", "program": "dft", "energy_above_hull_meV_per_atom": 13}, "notes_on_the_results": {"notes": ["By their coarse meshes of k-points, the list's energies can be several meV off.", "The polarisation is averaged over about 0.1 eV, and is negative since it favours the minority spin.", "This is the lowest state found from eight collinear starts. The list's distances and energies, per magnetic atom, are from rougher runs with fewer k-points, on the structure relaxed from parallel spins. With the two compared states relaxed and with the full k-points, the best other state of short period (spins opposed in none of the pairs at 4.99 Å and all at 7.99 Å) lies 21 meV per magnetic atom higher. An order that turns over less often, as with two layers up and two down, or unevenly, as with one spin in four, lies closer to parallel spins, at +12.9 meV per magnetic atom in the rougher runs, but isn't counted as the best other state. The list leaves out further states, from +65 up. The atoms that count as magnetic here are all of the Mn and 2/9 of the Ni."]}}